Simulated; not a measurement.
{"formula": "Ti5Si3O", "space_group": "P6_3/mcm", "property": "plasma frequency and Fermi velocity", "method": {"name": "r²SCAN", "program": "The DFT code and BoltzTraP2 26.3.1", "known_error": "In our tests on 28 metals, its plasma frequencies missed the measured ones by 13% in the median and were mostly too high, most of all in the magnets Fe and FeSn, at 1.7 and 2.6 times the measured."}, "notes": ["BoltzTraP2 interpolated the bands from 210 irreducible k-points. The sums over the Fermi surface are at 300 K, without spin–orbit coupling. The plasma frequency is Drude's, unscreened. All electrons are taken to have one mean free path λ, which isn't calculated. Correlations that make electrons heavier are left out."], "structure": {"cell": {"a": 7.408, "c": 5.119}, "sites": [["Ti", "4d", "1/3", "2/3", 0], ["Ti", "6g", 0.2373, 0, 0.25], ["Si", "6g", 0.5923, 0, 0.25], ["O", "2b", 0, 0, 0]], "relaxed_in": "r²SCAN", "starting_structure": "a guess, made by putting other elements into another crystal's structure, and relaxing or resizing it with learned potentials"}, "values": {"plasma_frequency_eV": 2.63, "rms_fermi_velocity_1e5_m_per_s": 2.65, "resistivity_times_mean_free_path_1e-16_ohm_m2": 21.5, "lowest_plasma_frequency_eV": 2.16, "highest_plasma_frequency_eV": 3.36, "resistivity_times_mean_free_path_along_best_axis_1e-16_ohm_m2": 13.0, "resistivity_times_mean_free_path_along_worst_axis_1e-16_ohm_m2": 31.8}, "ground_state": {"method": "r²SCAN", "program": "dft", "energy_above_hull_meV_per_atom": 0, "magnetic_order": "none"}, "notes_on_the_results": {"notes": ["The plasma frequency is 2.16 eV in the ab plane and 3.36 along c, with a root mean square of 2.63. On their own k-mesh, these sums have 0.51 states per eV and atom at the Fermi level.", "The resistivity times λ is 31.8 × 10⁻¹⁶ Ω m² in the ab plane and 13.0 along c, with a harmonic mean of 21.5."]}, "run_times": {"this_property": ["r²SCAN single point with band energies, 5 runs (18 atoms, 216 k-points): from 8 s (bands at 40 k-points) to 21 s (bands at 320 k-points) on 16 vCPUs (AMD EPYC), summing to 76 s.", "BoltzTraP2, band interpolation and Boltzmann transport, 3 runs (18 atoms, 9 bands): from 4 s (40 irreducible k-points) to 5 s (210 irreducible k-points) on 4 vCPUs (AMD EPYC), summing to 13 s.", "Together these used 21 vCPU-minutes."]}}